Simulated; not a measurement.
{"formula": "Ag2PaF8", "space_group": "Fmm2", "property": "band gap", "method": {"name": "HSE06, without phonons or spin–orbit coupling", "program": "dft", "known_error": "We have no test on such magnets, and in our tests on 44 magnetic insulators of 3d metals HSE06 missed the measured gap by 0.7 eV on average."}, "notes": ["Spin–orbit coupling, which is left out, splits the 5f bands of protactinium, and may change this gap markedly.", "HSE06's band edges were sought on its k-mesh, at points where the ground state's bands lie at or near their edges, and where its own levels pointed to a narrower gap. So a place that symmetry doesn't fix is usually taken from those bands, and is only rough.", "HSE06 with spin–orbit coupling isn't set up here for magnets.", "Coordinates of k are in the reciprocal axes of the conventional cell.", "The remaining notes are on the crystal's structure and ground state.", "Few compounds of Pa have been made, so a missing competing phase is likelier than usual.", "Without a U, r²SCAN can turn an insulating oxide or halide with moments into a metal.", "r²SCAN can give a metal moments that are too large, or that the real one lacks, and can choose the wrong order."], "caution": "The crystal's structure or ground state is in some doubt; see the notes after the results.", "values": {"band_gap_eV": 0.35, "gap_type": "direct", "valence_top_at": "near k = (0, 0.77, 0)", "conduction_bottom_at": "near k = (0, 0.77, 0)", "least_direct_gap_eV": 0.35, "band_gap_with_spin_orbit_eV": null, "sizes_of_the_largest_moments_within_atomic_spheres_μB": {"Ag": 0.47, "F": 0.12}}, "structure": {"cell": {"a": 7.279, "b": 8.042, "c": 11.449}, "sites": [["Ag", "4a", 0, 0, 0], ["Ag", "4a", 0, 0, 0.3445], ["Pa", "4a", 0, 0, 0.6632], ["F", "8c", 0, 0.1666, 0.8115], ["F", "8c", 0, 0.2404, 0.5878], ["F", "8d", 0.1927, 0, 0.4873], ["F", "8d", 0.2083, 0, 0.2058]], "relaxed_in": "r²SCAN", "starting_structure": "a guess, made by putting other elements into another crystal's structure, and relaxing or resizing it with learned potentials"}, "ground_state": {"method": "r²SCAN", "program": "dft", "energy_above_hull_meV_per_atom": 0, "band_gap_eV": 0.0, "band_gap_with_spin_orbit_eV": 0.0, "magnetic_order": "ferromagnetic", "kind_of_order_is_decided_in_this_method": false}, "notes_on_the_results": {"notes": ["Both edges belong to the minority spin.", "The conduction bands are as low at the zone-boundary point k = (0, 1, 0), to within 0.01 eV.", "The remaining notes are on the crystal's structure and ground state.", "The magnetic order is undecided, since the lowest states are too close to rank with confidence."]}, "run_times": {"this_property": ["HSE06 single point with band energies, 3 runs (11 atoms, 5×5×5 k-mesh, spin-polarised): from 5.2 min (bands at 14 k-points) to 10 min (bands at 7 k-points) on 16 vCPUs, summing to 23 min.", "PBEsol+U single point, 2 runs (11 atoms, 16 k-points, spin-polarised): 13 to 14 s each on 4 vCPUs (Intel Xeon).", "PBEsol+U search for the lowest filling of the orbitals (11 atoms, 16 k-points, spin-polarised, light settings): 16 s on 4 vCPUs (Intel Xeon).", "Together these used 6.1 vCPU-hours."]}}